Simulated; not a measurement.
{"material": "P-3m1 BaMg₂P₂(0001) on Fm-3m Ba₂MgWO₆(111)", "family": "junctions of semiconductors and insulators", "design": {"substrate": "Ba2MgWO6", "film": "BaMg2P2", "fit": 1}, "method": "One abrupt interface between two stoichiometric slabs in vacuum, at 0 K, with the film strained to the substrate. Indices are on the axes of each space group's standard setting. Each crystal was relaxed beforehand in r²SCAN+rVV10 in VASP. The learned potential PET-MAD ranked its faces and endings, and with D3 chose the arrangement, and but for magnetic metals and some other magnets set the film's thinning and inner displacements and each slab's far face, which DFT holds as they are. r²SCAN+rVV10 in our DFT code (PAW, 480 eV, dipole correction) relaxed up to 6 Å on each side of the interface, and the same atoms of each slab alone, for up to three pairs of endings. The values are those of the pair with the highest work of separation less the cost of its two cuts, which is the potential's less what the bare slabs gain in DFT. Band edges are those of the unstrained bulk crystals in HSE06, plus any spin–orbit shift from r²SCAN in VASP, lined up by the atoms' potentials in each slab's middle, and followed to the interface along any field there.", "check_against_measurements": {"summary": "The valence offsets were compared with published measurements on 103 pairs, whatever face was measured, and the conduction offsets on 40, many of them derived from measured gaps. They were 0.91 and 0.93 eV off (root mean square). Half of the valence offsets were within 0.38 eV, but 19 missed by over 1 eV, and the worst by 3.9 eV. Sorted afterwards, those with a face that is said to be made neutral by a partly filled plane, or with a warning of a field, did no better than predicting no change, and those with a gap of over 6 eV were about 1.2 eV off. The work and the dipole are unchecked. About a fifth of the library was added after this comparison: most of its magnets, ordered alloys and semimetals, every crystal of over 24 atoms, and those with Pr, Nd or a noble gas.", "properties": {"valence offset": {"bar": "missed, with a mean error in a change of 0.92 eV, against a bar of 0.35 and 1.76 for predicting no change", "least_change_taken_as_resolved": "0.95 eV"}, "conduction offset": {"bar": "missed, with a mean error in a change of 0.70 eV, against a bar of 0.35 and 1.42 for predicting no change", "least_change_taken_as_resolved": "0.95 eV"}}}, "known_limit": "Our DFT code often warns that a k-mesh, which is shifted off Γ, lacks the crystal's symmetry. For 107 bulk crystals with that warning, the HSE06 gaps were within 0.1 eV of VASP's. Its effect on the slabs is untested.", "warnings": ["Nothing tests how far the two crystals would react in time, or whether this interface could be grown. Other faces, endings or oxygen contents can give very different values."], "caution": "Some of these results are doubtful; see the notes after them.", "substrate": {"formula": "Ba2MgWO6", "space_group": "Fm-3m", "lattice_lengths_A": [8.076, 8.076, 8.076], "face": "(111)", "cells_in_the_ending": 2, "outer_planes_before_relaxing": "Mg, Ba₂O₆ at 1.2 Å, W₂ at 2.3 Å", "on_the_relaxed_bare_face": "each element's outermost atom lies at a depth of 0.0 Å for Mg, 0.6 Å for O, 0.7 Å for Ba and 1.8 Å for W", "hse06_gap_eV": 4.29, "r2scan_rvv10_gap_without_spin_orbit_coupling_eV": 3.31, "spin_orbit_coupling_included": true, "bare_ionisation_energy_eV": 5.01, "bare_electron_affinity_eV": 0.72}, "film": {"formula": "BaMg2P2", "space_group": "P-3m1", "lattice_lengths_A": [4.35, 4.35, 7.578], "face": "(0001)", "cells_in_the_ending": 1, "outer_planes_before_relaxing": "Mg, P at 0.8 Å, Ba at 2.9 Å", "on_the_relaxed_bare_face": "each element's outermost atom lies at a depth of 0.0 Å for Mg, 0.6 Å for P and 2.8 Å for Ba", "note": "The lattice lengths are the unstrained crystal's, and the bare levels the strained film's.", "hse06_gap_eV": 1.76, "r2scan_rvv10_gap_without_spin_orbit_coupling_eV": 1.44, "spin_orbit_coupling_included": true, "bare_ionisation_energy_eV": 4.31, "bare_electron_affinity_eV": 2.56}, "fit": "7 cells of BaMg₂P₂(0001) on 4 of Ba₂MgWO₆(111), with [41-50] along [10-1], in 113.0 Å² and 265 atoms; the film is strained by −0.8% and −0.8% in the plane and +0.4% along its normal", "values": {"valence_offset_eV": 3.44, "conduction_offset_eV": 0.91, "work_of_separation_J_per_m2": 1.31, "shortest_distance_across_A": 2.13, "interface_dipole_eV": 2.75, "alignment": "staggered (type II), with the lower conduction edge in Ba₂MgWO₆ and the higher valence edge in BaMg₂P₂"}, "standard_errors": {}, "definitions": {"valence_offset_eV": "The film's valence edge less the substrate's.", "conduction_offset_eV": "The film's conduction edge less the substrate's.", "work_of_separation_J_per_m2": "The energy to part the interface into two relaxed slabs, with the film still strained.", "shortest_distance_across_A": "The shortest distance between an atom of the substrate and one of the film.", "interface_dipole_eV": "How far joining raises the film's levels against the substrate's, from where a common vacuum level puts them."}, "search": ["the learned potential PET-MAD, with D3's dispersion, relaxed 32 placings, and has a work of separation of 1.40 J/m² for this one", "Ba₂MgWO₆(111) is made neutral by a partly filled outer plane, and ends, before relaxing and in 2 cells of its face, in Mg, Ba₂O₆ at 1.2 Å, W₂ at 2.3 Å", "BaMg₂P₂ ends, before relaxing and in one cell of its face, in Mg, P at 0.8 Å, Ba at 2.9 Å"], "other_endings": [], "bonding": "shortest distance across 2.13 Å (Mg–O, the film's atom first); contacts within 1.17 times their covalent radii and 0.7 Å of both atoms' shortest: Mg–O 10.6 per nm² at 2.13–2.30 Å, P–Mg 2.7 per nm² at 2.35–2.66 Å, Mg–W 0.9 per nm² at 2.88 Å, Mg–Ba 0.9 per nm² at 3.08 Å, P–Ba 2.7 per nm² at 3.16 Å", "structure": {"cell_A": [[-11.421, 0.0, 0.0], [5.71, -9.891, 0.0], [0.0, 0.0, 53.76]], "symbols": "Mg Ba Ba O O O O O O W W O O O O O O Ba Ba Mg Mg Ba Ba O O O O O O W W O O O O O O Ba Ba Mg Mg Ba Ba O O O O O O W W O O O O O O Ba Ba Mg Mg Ba Ba O O O O O O W W O O O O O O Ba Ba Mg Mg Ba Ba O O O O O O W W O O O O O O Ba Ba Mg Mg Ba Ba O O O O O O W W O O O O O O Ba Ba Mg Mg Ba Ba O O O O O O W W O O O O O O Ba Ba Mg Mg Ba Ba O O O O O O W W O O O O O O Ba Ba Mg Mg P Ba P Mg Mg P Ba P Mg Mg P Ba P Mg Mg P Ba P Mg Mg P Ba P Mg Mg P Ba P Mg Mg P Ba P Mg Mg P Ba P Mg Mg P Ba P Mg Mg P Ba P Mg Mg P Ba P Mg Mg P Ba P Mg Mg P Ba P Mg Mg P Ba P Mg Mg P Ba P Mg Mg P Ba P Mg Mg P Ba P Mg Mg P Ba P Mg Mg P Ba P Mg Mg P Ba P Mg Mg P Ba P Mg", "substrate_atoms": 160, "positions_from_the_learned_potential_A": [[-0.0, -6.6, 6.9], [-8.43, -4.87, 7.55], [-3.0, -5.03, 7.67], [-4.2, -7.46, 7.68], [-5.71, -4.86, 7.68], [-1.51, -7.47, 7.52], [-1.34, -2.52, 7.47], [-0.0, -4.84, 7.47], [1.35, -2.52, 7.62], [-5.75, -3.32, 8.68], [0.04, -3.28, 8.64], [-4.31, -4.06, 9.83], [-2.81, -6.65, 9.83], [-4.23, -9.04, 9.85], [1.35, -4.12, 9.77], [-0.04, -1.72, 9.77], [-1.38, -4.1, 9.75], [-0.02, -6.61, 9.99], [-5.7, -6.59, 9.83], [-8.56, -4.94, 11.04], [-2.86, -4.95, 11.02], [-5.71, -3.3, 12.21], [-0.0, -3.3, 12.21], [-1.36, -5.81, 12.26], [-2.86, -3.22, 12.26], [1.36, -5.81, 12.26], [-7.08, -5.81, 12.26], [-5.71, -8.17, 12.26], [-4.35, -5.81, 12.26], [0.0, -6.59, 13.38], [-5.71, -6.59, 13.38], [-1.49, -2.44, 14.49], [-0.0, -5.02, 14.49], [-1.36, -7.38, 14.49], [-4.35, -7.38, 14.49], [-5.71, -5.02, 14.49], [-7.08, -7.38, 14.49], [-8.57, -4.95, 14.54], [-2.86, -4.95, 14.54], [-2.86, -8.24, 15.71], [0.0, -3.3, 15.71], [0.0, -6.59, 16.87], [-5.71, -6.59, 16.87], [1.49, -4.16, 16.92], [0.0, -1.58, 16.92], [-4.35, -9.1, 16.92], [-4.22, -4.16, 16.92], [-2.86, -6.52, 16.92], [-1.49, -4.16, 16.92], [-8.57, -4.95, 18.04], [-2.86, -4.95, 18.04], [-7.2, -5.73, 19.15], [-5.71, -8.31, 19.15], [1.49, -5.73, 19.15], [-1.49, -5.73, 19.15], [-2.86, -3.37, 19.15], [-4.22, -5.73, 19.15], [-2.86, -8.24, 19.2], [0.0, -3.3, 19.2], [0.01, -6.61, 20.34], [-5.72, -6.59, 20.33], [-8.56, -4.94, 21.5], [-2.86, -4.93, 21.5], [-4.28, -7.5, 21.61], [-5.65, -4.89, 21.59], [-1.49, -7.54, 21.61], [-1.37, -2.51, 21.6], [0.01, -4.88, 21.6], [1.37, -2.5, 21.6], [-2.92, -8.21, 22.72], [0.0, -3.3, 22.68], [-4.35, -4.14, 23.87], [-2.84, -6.59, 23.68], [-4.22, -8.98, 23.96], [1.37, -4.01, 23.86], [-0.07, -1.75, 23.86], [-1.3, -4.13, 23.86], [-0.08, -6.55, 23.8], [-5.71, -6.59, 23.88], [-2.84, -4.93, 25.1], [-2.86, -1.65, 6.9], [-5.58, -9.82, 7.55], [-5.85, -0.08, 7.67], [-7.06, -2.51, 7.68], [-2.85, -9.8, 7.68], [-4.36, -2.52, 7.52], [1.51, -7.47, 7.47], [2.85, -9.79, 7.47], [4.2, -7.46, 7.62], [-2.89, -8.26, 8.68], [2.89, -8.22, 8.64], [-1.45, -9.01, 9.83], [-5.67, -1.7, 9.83], [-7.08, -4.09, 9.85], [4.21, -9.07, 9.77], [2.82, -6.67, 9.77], [1.47, -9.04, 9.75], [-2.87, -1.66, 9.99], [-8.56, -1.64, 9.83], [-5.71, -9.89, 11.04], [-5.71, -0.0, 11.02], [-2.86, -8.24, 12.21], [2.86, -8.24, 12.21], [-4.22, -0.86, 12.26], [-0.0, -8.17, 12.26], [-1.49, -0.86, 12.26], [-9.93, -0.86, 12.26], [-8.57, -3.22, 12.26], [-7.2, -0.86, 12.26], [-2.86, -1.65, 13.38], [-8.57, -1.65, 13.38], [1.36, -7.38, 14.49], [-2.86, -0.07, 14.49], [-4.22, -2.44, 14.49], [-7.2, -2.44, 14.49], [-8.57, -0.07, 14.49], [-9.93, -2.44, 14.49], [-11.42, -0.0, 14.54], [-5.71, -0.0, 14.54], [-5.71, -3.3, 15.71], [2.86, -8.24, 15.71], [-2.86, -1.65, 16.87], [-8.57, -1.65, 16.87], [4.35, -9.1, 16.92], [2.86, -6.52, 16.92], [-7.2, -4.16, 16.92], [-1.36, -9.1, 16.92], [-5.71, -1.58, 16.92], [1.36, -9.1, 16.92], [-11.42, -0.0, 18.04], [-5.71, -0.0, 18.04], [-10.06, -0.79, 19.15], [-8.57, -3.37, 19.15], [-1.36, -0.79, 19.15], [-4.35, -0.79, 19.15], [0.0, -8.31, 19.15], [-7.08, -0.79, 19.15], [-5.71, -3.3, 19.2], [2.86, -8.24, 19.2], [-2.87, -1.64, 20.35], [-8.55, -1.64, 20.35], [-0.01, -0.0, 21.5], [-5.7, -0.0, 21.44], [-7.0, -2.46, 21.62], [-2.89, -9.84, 21.66], [-4.32, -2.5, 21.65], [1.48, -7.43, 21.66], [2.78, -9.78, 21.61], [4.21, -7.4, 21.6], [-5.68, -3.37, 22.74], [2.91, -8.18, 22.74], [-1.61, -9.05, 23.99], [-5.63, -1.82, 24.02], [-7.13, -4.12, 23.69], [4.28, -9.08, 23.69], [2.91, -6.66, 23.9], [1.52, -8.91, 24.0], [-2.79, -1.58, 23.79], [-8.54, -1.77, 23.79], [-0.02, -9.88, 24.69], [-3.21, -7.06, 46.86], [-5.66, -6.59, 46.29], [-4.84, -8.94, 44.1], [-3.21, -7.06, 42.01], [-5.66, -6.59, 41.24], [-3.21, -7.06, 39.38], [-5.66, -6.59, 38.62], [-4.84, -8.94, 36.51], [-3.21, -7.06, 34.39], [-5.66, -6.59, 33.63], [-3.21, -7.06, 31.77], [-5.66, -6.59, 31.01], [-4.8, -9.04, 28.93], [-3.26, -6.89, 26.86], [-5.67, -6.56, 26.93], [0.87, -5.65, 46.86], [-1.58, -5.18, 46.29], [-0.77, -7.53, 44.1], [0.87, -5.65, 42.01], [-1.58, -5.18, 41.24], [0.87, -5.64, 39.38], [-1.58, -5.17, 38.62], [-0.76, -7.53, 36.51], [0.87, -5.65, 34.39], [-1.58, -5.18, 33.63], [0.87, -5.64, 31.77], [-1.58, -5.17, 31.01], [-0.76, -7.47, 28.75], [0.9, -5.65, 26.69], [0.01, -3.29, 25.53], [-2.4, -2.82, 46.86], [-4.84, -2.35, 46.29], [-4.03, -4.7, 44.1], [-2.4, -2.82, 42.01], [-4.84, -2.35, 41.24], [-2.4, -2.82, 39.38], [-4.84, -2.35, 38.62], [-4.03, -4.7, 36.51], [-2.4, -2.82, 34.39], [-4.84, -2.35, 33.63], [-2.4, -2.82, 31.77], [-4.84, -2.35, 31.01], [-3.96, -4.59, 28.94], [-2.43, -2.88, 26.68], [-5.05, -2.58, 25.98], [-6.48, -4.23, 46.86], [-8.92, -3.76, 46.29], [3.31, -6.11, 44.1], [-6.47, -4.23, 42.01], [-8.92, -3.76, 41.24], [-6.48, -4.23, 39.38], [-8.92, -3.76, 38.62], [3.31, -6.12, 36.51], [-6.47, -4.23, 34.39], [-8.92, -3.76, 33.63], [-6.48, -4.23, 31.77], [-8.92, -3.76, 31.01], [3.17, -6.1, 28.93], [-6.61, -4.31, 26.86], [-8.56, -4.95, 25.12], [-9.74, -1.41, 46.86], [-0.76, -0.94, 46.29], [0.05, -3.29, 44.1], [-9.74, -1.41, 42.01], [-0.76, -0.94, 41.24], [-9.74, -1.41, 39.38], [-0.77, -0.93, 38.62], [0.05, -3.29, 36.51], [-9.74, -1.41, 34.39], [-0.76, -0.94, 33.63], [-9.74, -1.41, 31.77], [-0.77, -0.93, 31.01], [0.05, -3.3, 28.87], [-9.81, -1.35, 26.68], [-0.04, -0.02, 25.11], [4.13, -8.47, 46.86], [1.68, -8.0, 46.29], [-3.21, -0.46, 44.1], [4.13, -8.47, 42.01], [1.68, -8.0, 41.24], [4.13, -8.47, 39.38], [1.68, -8.0, 38.62], [-3.21, -0.46, 36.51], [4.13, -8.47, 34.39], [1.68, -8.0, 33.63], [4.13, -8.47, 31.77], [1.68, -8.0, 31.01], [-3.1, -0.53, 28.8], [4.26, -8.49, 26.86], [1.99, -8.06, 25.93], [0.05, -9.89, 46.86], [-2.4, -9.42, 46.29], [-7.29, -1.88, 44.1], [0.05, -9.89, 42.01], [-2.4, -9.41, 41.24], [0.05, -9.88, 39.38], [-2.4, -9.41, 38.62], [-7.29, -1.88, 36.51], [0.05, -9.89, 34.39], [-2.4, -9.41, 33.63], [0.05, -9.88, 31.77], [-2.4, -9.41, 31.01], [-7.39, -1.88, 28.77], [-5.57, -0.03, 27.02], [-2.84, -9.04, 25.74]], "relaxed_positions_A": [[-0.0, -6.6, 6.9], [-8.43, -4.87, 7.55], [-3.0, -5.03, 7.67], [-4.2, -7.46, 7.68], [-5.71, -4.86, 7.68], [-1.51, -7.47, 7.52], [-1.34, -2.52, 7.47], [-0.0, -4.84, 7.47], [1.35, -2.52, 7.62], [-5.75, -3.32, 8.68], [0.04, -3.28, 8.64], [-4.31, -4.06, 9.83], [-2.81, -6.65, 9.83], [-4.23, -9.04, 9.85], [1.35, -4.12, 9.77], [-0.04, -1.72, 9.77], [-1.38, -4.1, 9.75], [-0.02, -6.61, 9.99], [-5.7, -6.59, 9.83], [-8.56, -4.94, 11.04], [-2.86, -4.95, 11.02], [-5.71, -3.3, 12.21], [0.0, -3.3, 12.21], [-1.36, -5.81, 12.26], [-2.86, -3.22, 12.26], [1.36, -5.81, 12.26], [-7.08, -5.81, 12.26], [-5.71, -8.17, 12.26], [-4.35, -5.81, 12.26], [0.0, -6.59, 13.38], [-5.71, -6.59, 13.38], [-1.49, -2.44, 14.49], [0.0, -5.02, 14.49], [-1.36, -7.38, 14.49], [-4.35, -7.38, 14.49], [-5.71, -5.02, 14.49], [-7.08, -7.38, 14.49], [-8.57, -4.95, 14.54], [-2.86, -4.95, 14.54], [-2.86, -8.24, 15.71], [0.0, -3.3, 15.71], [0.0, -6.59, 16.87], [-5.71, -6.59, 16.87], [1.49, -4.16, 16.92], [0.0, -1.58, 16.92], [-4.35, -9.1, 16.92], [-4.22, -4.16, 16.92], [-2.86, -6.52, 16.92], [-1.49, -4.16, 16.92], [-8.57, -4.95, 18.04], [-2.86, -4.95, 18.04], [-7.2, -5.73, 19.15], [-5.71, -8.31, 19.15], [1.49, -5.73, 19.15], [-1.49, -5.73, 19.15], [-2.86, -3.37, 19.15], [-4.22, -5.73, 19.15], [-2.86, -8.24, 19.2], [0.0, -3.3, 19.2], [0.0, -6.61, 20.39], [-5.71, -6.59, 20.36], [-8.56, -4.94, 21.53], [-2.85, -4.94, 21.53], [-4.26, -7.49, 21.58], [-5.67, -4.89, 21.57], [-1.48, -7.55, 21.6], [-1.37, -2.52, 21.59], [0.01, -4.87, 21.59], [1.36, -2.5, 21.59], [-2.93, -8.23, 22.73], [0.0, -3.3, 22.69], [-4.34, -4.16, 23.83], [-2.84, -6.61, 23.68], [-4.28, -8.99, 23.84], [1.37, -4.0, 23.86], [-0.07, -1.75, 23.86], [-1.29, -4.13, 23.86], [-0.08, -6.56, 23.81], [-5.71, -6.59, 23.88], [-2.86, -4.94, 25.14], [-2.86, -1.65, 6.9], [-5.58, -9.82, 7.55], [-5.85, -0.08, 7.67], [-7.06, -2.51, 7.68], [-2.85, -9.8, 7.68], [-4.36, -2.52, 7.52], [1.51, -7.47, 7.47], [2.85, -9.79, 7.47], [4.2, -7.46, 7.62], [-2.89, -8.26, 8.68], [2.89, -8.22, 8.64], [-1.45, -9.01, 9.83], [-5.67, -1.7, 9.83], [-7.08, -4.09, 9.85], [4.21, -9.07, 9.77], [2.82, -6.67, 9.77], [1.47, -9.04, 9.75], [-2.87, -1.66, 9.99], [-8.56, -1.64, 9.83], [-5.71, -9.89, 11.04], [-5.71, -0.0, 11.02], [-2.86, -8.24, 12.21], [2.86, -8.24, 12.21], [-4.22, -0.86, 12.26], [0.0, -8.17, 12.26], [-1.49, -0.86, 12.26], [-9.93, -0.86, 12.26], [-8.57, -3.22, 12.26], [-7.2, -0.86, 12.26], [-2.86, -1.65, 13.38], [-8.57, -1.65, 13.38], [1.36, -7.38, 14.49], [-2.86, -0.07, 14.49], [-4.22, -2.44, 14.49], [-7.2, -2.44, 14.49], [-8.57, -0.07, 14.49], [-9.93, -2.44, 14.49], [-11.42, 0.0, 14.54], [-5.71, 0.0, 14.54], [-5.71, -3.3, 15.71], [2.86, -8.24, 15.71], [-2.86, -1.65, 16.87], [-8.57, -1.65, 16.87], [4.35, -9.1, 16.92], [2.86, -6.52, 16.92], [-7.2, -4.16, 16.92], [-1.36, -9.1, 16.92], [-5.71, -1.58, 16.92], [1.36, -9.1, 16.92], [-11.42, 0.0, 18.04], [-5.71, 0.0, 18.04], [-10.06, -0.79, 19.15], [-8.57, -3.37, 19.15], [-1.36, -0.79, 19.15], [-4.35, -0.79, 19.15], [0.0, -8.31, 19.15], [-7.08, -0.79, 19.15], [-5.71, -3.3, 19.2], [2.86, -8.24, 19.2], [-2.87, -1.64, 20.39], [-8.55, -1.64, 20.39], [-0.0, -0.0, 21.53], [-5.71, -0.0, 21.46], [-6.99, -2.45, 21.6], [-2.87, -9.84, 21.63], [-4.32, -2.51, 21.63], [1.48, -7.44, 21.63], [2.77, -9.78, 21.6], [4.21, -7.41, 21.57], [-5.68, -3.37, 22.74], [2.91, -8.18, 22.73], [-1.63, -9.07, 24.0], [-5.6, -1.82, 24.0], [-7.12, -4.1, 23.68], [4.26, -9.06, 23.68], [2.92, -6.63, 23.83], [1.53, -8.89, 24.0], [-2.78, -1.6, 23.81], [-8.55, -1.74, 23.81], [0.0, -9.89, 24.66], [-3.25, -7.06, 46.9], [-5.7, -6.59, 46.33], [-4.88, -8.94, 44.14], [-3.25, -7.06, 42.05], [-5.7, -6.58, 41.28], [-3.25, -7.05, 39.42], [-5.7, -6.58, 38.66], [-4.88, -8.94, 36.55], [-3.25, -7.06, 34.43], [-5.7, -6.58, 33.67], [-3.25, -7.05, 31.81], [-5.7, -6.58, 31.05], [-4.83, -9.05, 29.0], [-3.29, -6.91, 26.87], [-5.7, -6.58, 26.95], [0.83, -5.64, 46.9], [-1.62, -5.17, 46.33], [-0.8, -7.52, 44.14], [0.83, -5.64, 42.05], [-1.62, -5.17, 41.28], [0.83, -5.64, 39.42], [-1.62, -5.17, 38.66], [-0.8, -7.53, 36.55], [0.83, -5.64, 34.43], [-1.62, -5.17, 33.67], [0.83, -5.64, 31.81], [-1.62, -5.17, 31.05], [-0.81, -7.44, 28.86], [0.89, -5.67, 26.68], [0.01, -3.29, 25.57], [-2.43, -2.82, 46.9], [-4.88, -2.35, 46.33], [-4.07, -4.7, 44.14], [-2.43, -2.82, 42.05], [-4.88, -2.35, 41.28], [-2.43, -2.81, 39.42], [-4.88, -2.34, 38.66], [-4.07, -4.7, 36.55], [-2.43, -2.82, 34.43], [-4.88, -2.35, 33.67], [-2.43, -2.81, 31.81], [-4.88, -2.34, 31.05], [-4.0, -4.6, 29.0], [-2.49, -2.86, 26.68], [-5.08, -2.56, 26.02], [-6.51, -4.23, 46.9], [-8.96, -3.76, 46.33], [3.28, -6.11, 44.14], [-6.51, -4.23, 42.05], [-8.96, -3.76, 41.28], [-6.51, -4.23, 39.42], [-8.96, -3.76, 38.66], [3.28, -6.11, 36.55], [-6.51, -4.23, 34.43], [-8.96, -3.76, 33.67], [-6.51, -4.23, 31.81], [-8.96, -3.76, 31.05], [3.16, -6.1, 29.0], [-6.62, -4.32, 26.87], [-8.55, -4.95, 25.14], [-9.78, -1.4, 46.9], [-0.8, -0.93, 46.33], [0.01, -3.28, 44.14], [-9.78, -1.4, 42.05], [-0.8, -0.93, 41.28], [-9.78, -1.4, 39.42], [-0.8, -0.93, 38.66], [0.01, -3.29, 36.55], [-9.78, -1.4, 34.43], [-0.8, -0.93, 33.67], [-9.78, -1.4, 31.81], [-0.8, -0.93, 31.05], [0.01, -3.29, 28.92], [-9.8, -1.33, 26.68], [-0.0, 0.01, 25.14], [4.09, -8.47, 46.9], [1.65, -8.0, 46.33], [-3.25, -0.46, 44.14], [4.09, -8.47, 42.05], [1.65, -8.0, 41.28], [4.09, -8.47, 39.42], [1.64, -7.99, 38.66], [-3.25, -0.46, 36.55], [4.09, -8.47, 34.43], [1.65, -8.0, 33.67], [4.09, -8.47, 31.81], [1.64, -7.99, 31.05], [-3.17, -0.5, 28.87], [4.23, -8.5, 26.87], [1.93, -8.07, 26.02], [0.01, -9.88, 46.9], [-2.43, -9.41, 46.33], [-7.33, -1.87, 44.14], [0.01, -9.88, 42.05], [-2.43, -9.41, 41.28], [0.01, -9.88, 39.42], [-2.44, -9.41, 38.66], [-7.33, -1.87, 36.55], [0.01, -9.88, 34.43], [-2.43, -9.41, 33.67], [0.01, -9.88, 31.81], [-2.44, -9.41, 31.05], [-7.41, -1.92, 28.86], [-5.7, 0.01, 27.02], [-2.56, -9.12, 26.0]], "largest_force_eV_per_A": 0.027}, "notes_on_the_results": {"warnings": ["Ba₂MgWO₆'s bare levels, and so the dipole, are those of its partly filled plane, and may be far from a real surface's. So may the line-up, where the crystals hardly bond.", "The joined cell has rearranged, moving an atom of Mg in BaMg₂P₂ by 2.5 Å, and another search could end elsewhere."]}, "run_times": ["structure search with the learned potential PET-MAD and D3 (265 atoms): 610 s on 16 vCPUs (Intel Xeon).", "r²SCAN+rVV10 potentials and edges of a bulk crystal in our DFT code, 2 runs (5 to 10 atoms): 4 to 14 s each on 16 vCPUs (AMD EPYC).", "HSE06 band edges of a bulk crystal in our DFT code, 2 runs (5 to 10 atoms): 8 to 14 s each on 16 vCPUs (AMD EPYC).", "r²SCAN+rVV10 relaxation of a slab in our DFT code, 3 runs (105 to 265 atoms): 76 to 746 s each on 16 vCPUs (AMD EPYC).", "r²SCAN+rVV10 single point of a slab in our DFT code, 3 runs (105 to 265 atoms): 34 to 233 s each on 16 vCPUs (AMD EPYC, Intel Xeon)."]}